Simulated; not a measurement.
{"material": "amorphous Ge₃₂Sb₉Si₉Se₃₂S₁₈", "family": "chalcogenide glasses", "design": {"Ge": 32, "As": 0, "Sb": 9, "Si": 9, "Ga": 0, "chalcogens": {"Se": 64, "S": 36}}, "nominal_atomic_percent": {"Ge": 32, "Sb": 9, "Si": 9, "Se": 32.0, "S": 18.0}, "method": "One small cell of this glass, which a learned potential quenched from the melt. r²SCAN-D3 in the DFT code relaxed the atoms without spin, in a cell whose volume the potential had set, and HSE06 was run on the result. A gap lies between a cell's highest filled and lowest empty levels at Γ. The gap without tail states leaves about four orbitals per hundred atoms out of each band. The formation energy is from the elements' crystals, with no correction. The quench is many orders of magnitude faster than any real melt's, and the glass has no hydrogen or pores, so a deposited film may be denser or lighter. This composition may crystallise or unmix when it is really melted. In tests r²SCAN-D3 lowered the potential's resting cells by 20 to 75 meV/atom, so the potential's structures are approximate.", "check_against_measurements": "None of these values has been checked against measurements.", "atoms_in_the_cell": {"Ge": 25, "S": 14, "Sb": 6, "Se": 25, "Si": 7}, "shows_crystalline_order": false, "formation_energy_ev_per_atom": -0.196, "r2scan_gap_ev": 0.569, "r2scan_gap_without_tail_states_ev": 1.402, "hse06_gap_ev": 0.859, "hse06_gap_without_tail_states_ev": 1.774, "relaxation": {"converged": true, "steps": 23, "energy_change_ev": -1.7, "largest_force_left_ev_per_angstrom": 0.054}, "structure_from_the_learned_potential": {"cubic_cell_side_angstrom": 12.871, "positions_angstrom": {"Ge": [[4.758, 8.766, 5.43], [12.244, 1.514, 10.957], [7.356, 0.21, 9.332], [7.374, 11.948, 7.003], [6.359, 2.508, 11.966], [4.53, 6.4, 6.185], [7.112, 9.443, 9.62], [9.815, 1.115, 10.008], [10.624, 10.184, 7.584], [4.753, 1.833, 2.383], [10.386, 7.605, 7.224], [10.239, 9.325, 11.192], [4.472, 5.421, 8.539], [6.19, 4.964, 12.556], [7.595, 11.952, 0.232], [0.31, 8.735, 0.998], [10.238, 1.523, 7.531], [2.402, 5.803, 4.929], [11.242, 4.459, 9.303], [1.34, 12.86, 10.029], [4.385, 8.541, 2.826], [2.044, 9.838, 12.044], [8.431, 6.114, 11.543], [7.666, 4.066, 8.532], [10.741, 9.111, 1.507]], "S": [[1.731, 7.825, 10.838], [3.075, 10.914, 9.89], [8.405, 2.704, 6.821], [6.653, 4.372, 1.867], [10.82, 3.714, 1.139], [12.604, 11.105, 10.603], [1.568, 3.482, 1.669], [12.54, 1.864, 3.702], [3.708, 6.149, 2.805], [5.008, 7.368, 9.758], [6.598, 7.791, 2.52], [9.304, 10.627, 9.428], [9.357, 3.426, 10.245], [7.933, 8.41, 11.534]], "Sb": [[1.632, 3.077, 7.791], [7.073, 0.77, 3.44], [5.916, 11.576, 11.023], [11.853, 3.605, 6.844], [2.167, 9.246, 8.237], [7.287, 9.474, 5.753]], "Se": [[8.299, 1.378, 0.098], [1.162, 8.902, 3.242], [10.899, 6.825, 9.523], [3.745, 5.215, 12.314], [6.387, 5.251, 5.161], [7.543, 7.792, 7.716], [12.424, 0.709, 0.342], [12.854, 7.706, 6.412], [0.407, 6.372, 0.53], [2.831, 3.304, 5.202], [0.577, 12.703, 7.685], [3.261, 10.439, 6.149], [5.816, 0.255, 5.64], [5.987, 2.26, 9.504], [9.581, 6.946, 0.988], [4.321, 8.968, 12.867], [11.643, 5.784, 3.868], [4.534, 1.278, 0.018], [10.464, 9.389, 3.9], [6.671, 11.331, 2.339], [2.036, 5.579, 8.407], [0.064, 3.799, 10.869], [9.798, 12.286, 6.248], [9.87, 11.048, 0.238], [2.951, 0.376, 3.15]], "Si": [[1.75, 2.259, 3.429], [3.724, 7.292, 11.417], [12.807, 10.679, 8.516], [12.217, 7.978, 4.265], [11.401, 5.715, 1.598], [5.848, 5.914, 3.068], [12.522, 2.55, 1.664]]}}, "structure_relaxed_by_dft": {"cubic_cell_side_angstrom": 12.871, "positions_angstrom": {"Ge": [[4.653, 8.847, 5.541], [12.329, 1.132, 10.91], [7.436, 0.161, 9.514], [7.344, 12.089, 7.085], [6.395, 2.505, 11.993], [4.393, 6.387, 6.151], [6.772, 9.296, 9.583], [9.809, 1.022, 10.078], [10.574, 10.165, 7.683], [4.579, 1.922, 2.27], [10.274, 7.552, 6.966], [10.094, 9.274, 11.196], [4.519, 5.51, 8.58], [6.357, 4.974, 12.573], [7.581, 11.973, 0.386], [0.108, 8.832, 0.794], [10.312, 1.448, 7.674], [2.366, 5.709, 4.737], [11.262, 4.431, 9.205], [1.707, 12.706, 9.89], [4.335, 8.42, 2.806], [2.16, 10.076, 11.897], [8.62, 6.207, 11.648], [7.816, 4.025, 8.488], [10.571, 8.987, 1.6]], "S": [[1.812, 7.914, 11.02], [3.247, 10.787, 9.648], [8.662, 2.737, 6.787], [6.798, 4.385, 1.903], [10.76, 3.671, 1.087], [12.816, 11.08, 10.519], [1.494, 3.474, 1.634], [12.495, 1.781, 3.659], [3.81, 6.112, 2.724], [4.926, 7.63, 9.735], [6.59, 7.871, 2.736], [9.351, 10.747, 9.546], [9.431, 3.394, 10.2], [7.826, 8.415, 11.519]], "Sb": [[1.603, 3.181, 8.574], [6.972, 1.016, 3.449], [5.825, 11.654, 11.274], [12.082, 3.357, 6.897], [2.07, 9.132, 8.135], [7.223, 9.714, 5.742]], "Se": [[8.301, 1.43, 0.191], [1.078, 8.875, 3.056], [10.901, 6.791, 9.376], [3.935, 5.205, 12.213], [6.39, 5.304, 5.247], [7.428, 7.958, 7.647], [12.359, 0.605, 0.398], [12.756, 7.717, 6.366], [12.849, 6.453, 0.202], [2.928, 3.263, 4.999], [0.774, 12.758, 7.584], [3.146, 10.501, 6.175], [5.852, 0.493, 5.752], [6.15, 2.293, 9.533], [9.272, 6.839, 1.235], [4.471, 8.992, 0.166], [11.654, 5.768, 3.802], [4.633, 1.027, 12.649], [10.357, 9.312, 3.946], [6.695, 11.446, 2.517], [2.047, 5.701, 8.325], [0.12, 3.724, 10.779], [9.811, 12.245, 6.354], [9.835, 10.941, 0.315], [2.872, 0.285, 3.026]], "Si": [[1.73, 2.198, 3.379], [3.8, 7.384, 11.547], [12.867, 10.772, 8.379], [12.231, 7.964, 4.193], [11.282, 5.688, 1.578], [5.939, 5.886, 3.125], [12.476, 2.501, 1.631]]}}, "run_times": ["a learned potential's quench at 0.5 K/ps in LAMMPS, 4 melts to a run, 4 runs (400 atoms): 5,966 to 8,930 s each on 4 vCPUs (AMD EPYC, Intel Xeon).", "a learned potential's quench of 6 small cells in LAMMPS (82 atoms): 344 s on 4 vCPUs (AMD EPYC).", "r²SCAN-D3 relaxation, 6 runs (77 to 82 atoms): 144 to 432 s each on 16 vCPUs (AMD EPYC, Intel Xeon).", "r²SCAN-D3 single point, 6 runs (77 to 82 atoms): 9 to 23 s each on 16 vCPUs (AMD EPYC).", "HSE06 single point, 6 runs (77 to 82 atoms): 21 to 41 s each on 16 vCPUs (AMD EPYC, Intel Xeon)."]}